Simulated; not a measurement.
{"property": "segregation of a dopant, solute or vacancy to a planar fault", "host": "ZnO", "host_structure": "wurtzite", "fault": "inversion domain boundary of the type IDB* on (1 0 -1 0)", "guest": "interstitial H, at a charge of +1", "series": ["Interstitials at the inversion domain boundary of the type IDB* on (1 0 -1 0) in wurtzite ZnO"], "definition": "A segregation energy is that of the cell with the guest at a site, less that with it at the reference, 7.5 Å from the fault's middle. A negative one means that the fault binds the guest. The two elements change places across the boundary, and one side is shifted by c/2, so that as built no like atoms bond. The cell has a uniform background of opposite charge, and no free carriers. The record is for this charge alone, which needn't be the stable one.", "method": "r²SCAN, with plane waves and PAW, in a fixed periodic cell of 288 sites, in which the faults lie 17 Å apart and the guest 9.7 Å from its images. The learned potential PET-MAD, which knows no charge, relaxed 41 starts, in the empty spheres and bonds near the fault and far from it. r²SCAN relaxed every atom from 33 starts, among them the potential's lowest forms, shaken and without symmetry. The plane waves faded out smoothly about a cutoff of 540 eV, with Gaussian smearing of 0.01 eV, and energies are taken to zero width. The k-mesh was 2×2×1, shifted off Γ. The DFT code's search for lower electronic states ran on each final structure, and included magnetic ones. HSE06 and PBEsol repeated the main sites as single points on r²SCAN's structures, at 510 and 510 eV. The structures were scaled by 0.999 for PBEsol, which brings the pure host to that functional's own volume. There is no spin–orbit coupling, and no vibration or temperature. Neighbours are listed out to 2.40 Å, or to 1.22 times the nearest one's distance if that is more.", "known_errors": "No segregation energy has been checked against a measurement. Wider or longer cells moved ten guests' energies by 0.003 eV (3%) on average, and at most by 0.019. A search with about three times the starts, and harder shakes, changed one of 32 cases drawn at random by over 0.01 eV: an interstitial H, by 0.08. None of those guests had a lone pair.", "segregation_energy_on_the_lowest_site_found_in_the_fault's_own_layers_eV": {"r2SCAN": -0.365, "HSE06": -0.364, "PBEsol": -0.349}, "agreement": "The methods agree on the sign. They span 0.016, or 4% of their mean size.", "sites": [{"height_ang": -0.37, "segregation_energy_eV": {"r2SCAN": -0.31}, "r2SCAN": {"neighbours_ang": "1 O at 0.977, 1 O at 2.144, 1 Zn at 2.212, 1 Zn at 2.219, 2 Zn at 2.387", "bader_charge_e": 0.56, "gap_on_a_mesh_that_misses_the_band_edges_eV": 1.71}}, {"height_ang": -0.51, "segregation_energy_eV": {"r2SCAN": 0.2}, "r2SCAN": {"neighbours_ang": "1 O at 0.975, 2 Zn at 2.199, 1 Zn at 2.226", "bader_charge_e": 0.56, "gap_on_a_mesh_that_misses_the_band_edges_eV": 1.7}}, {"height_ang": -1.38, "segregation_energy_eV": {"r2SCAN": -0.365, "HSE06": -0.364, "PBEsol": -0.349}, "r2SCAN": {"neighbours_ang": "1 O at 0.969, 1 Zn at 2.193, 2 Zn at 2.361", "bader_charge_e": 0.55, "gap_on_a_mesh_that_misses_the_band_edges_eV": 1.69}}, {"height_ang": -1.93, "segregation_energy_eV": {"r2SCAN": 0.252}, "r2SCAN": {"neighbours_ang": "1 O at 0.977, 2 Zn at 2.167, 2 Zn at 2.175, 1 O at 2.294, 2 O at 2.327", "bader_charge_e": 0.56, "gap_on_a_mesh_that_misses_the_band_edges_eV": 1.69}}, {"height_ang": -1.99, "segregation_energy_eV": {"r2SCAN": 0.078}, "r2SCAN": {"neighbours_ang": "1 O at 0.965, 1 Zn at 2.067", "bader_charge_e": 0.53, "gap_on_a_mesh_that_misses_the_band_edges_eV": 1.68}}, {"height_ang": -2.65, "segregation_energy_eV": {"r2SCAN": 0.172}, "r2SCAN": {"neighbours_ang": "1 O at 0.964, 1 Zn at 2.063, 1 Zn at 2.334", "bader_charge_e": 0.52, "gap_on_a_mesh_that_misses_the_band_edges_eV": 1.72}}, {"height_ang": -3.05, "segregation_energy_eV": {"r2SCAN": -0.017}, "r2SCAN": {"neighbours_ang": "1 O at 0.963, 1 Zn at 2.104", "bader_charge_e": 0.53, "gap_on_a_mesh_that_misses_the_band_edges_eV": 1.71}}, {"height_ang": -3.43, "segregation_energy_eV": {"r2SCAN": 0.166}, "r2SCAN": {"neighbours_ang": "1 O at 0.977, 2 Zn at 2.160, 1 Zn at 2.219, 2 O at 2.237", "bader_charge_e": 0.56, "gap_on_a_mesh_that_misses_the_band_edges_eV": 1.73}}, {"height_ang": -3.75, "segregation_energy_eV": {"r2SCAN": -0.018}, "r2SCAN": {"neighbours_ang": "1 O at 0.965, 1 Zn at 2.099", "bader_charge_e": 0.53, "gap_on_a_mesh_that_misses_the_band_edges_eV": 1.7}}, {"height_ang": -3.81, "segregation_energy_eV": {"r2SCAN": 0.121}, "r2SCAN": {"neighbours_ang": "1 O at 0.966, 1 Zn at 2.055, 1 Zn at 2.372, 1 Zn at 2.394", "bader_charge_e": 0.52, "gap_on_a_mesh_that_misses_the_band_edges_eV": 1.7}}, {"height_ang": -4.63, "segregation_energy_eV": {"r2SCAN": 0.162}, "r2SCAN": {"neighbours_ang": "1 O at 0.966, 1 Zn at 2.058, 1 Zn at 2.355, 1 Zn at 2.404", "bader_charge_e": 0.53, "gap_on_a_mesh_that_misses_the_band_edges_eV": 1.68}}, {"height_ang": -4.76, "segregation_energy_eV": {"r2SCAN": 0.016}, "r2SCAN": {"neighbours_ang": "1 O at 0.965, 1 Zn at 2.082", "bader_charge_e": 0.53, "gap_on_a_mesh_that_misses_the_band_edges_eV": 1.7}}, {"height_ang": -5.09, "segregation_energy_eV": {"r2SCAN": 0.104}, "r2SCAN": {"neighbours_ang": "1 O at 0.977, 2 Zn at 2.155, 2 O at 2.218, 1 Zn at 2.236", "bader_charge_e": 0.56, "gap_on_a_mesh_that_misses_the_band_edges_eV": 1.72}}, {"height_ang": -5.42, "segregation_energy_eV": {"r2SCAN": 0.122}, "r2SCAN": {"neighbours_ang": "1 O at 0.963, 1 Zn at 2.052, 1 Zn at 2.372", "bader_charge_e": 0.52, "gap_on_a_mesh_that_misses_the_band_edges_eV": 1.74}}, {"height_ang": -6.23, "segregation_energy_eV": {"r2SCAN": 0.149}, "r2SCAN": {"neighbours_ang": "1 O at 0.977, 2 Zn at 2.154, 1 Zn at 2.229, 2 O at 2.238", "bader_charge_e": 0.56, "gap_on_a_mesh_that_misses_the_band_edges_eV": 1.74}}, {"height_ang": -7.53, "role": "the reference", "stands_at_eV": 0.0, "r2SCAN": {"neighbours_ang": "1 O at 0.965, 1 Zn at 2.087", "bader_charge_e": 0.53, "gap_on_a_mesh_that_misses_the_band_edges_eV": 1.72}}, {"height_ang": -8.18, "segregation_energy_eV": {"r2SCAN": 0.148}, "r2SCAN": {"neighbours_ang": "1 O at 0.977, 1 Zn at 2.127, 1 Zn at 2.182, 1 O at 2.189, 1 Zn at 2.244, 1 O at 2.301", "bader_charge_e": 0.56, "gap_on_a_mesh_that_misses_the_band_edges_eV": 1.73}}, {"height_ang": -8.21, "segregation_energy_eV": {"r2SCAN": 0.114}, "r2SCAN": {"neighbours_ang": "1 O at 0.963, 1 Zn at 2.049, 1 Zn at 2.386", "bader_charge_e": 0.52, "gap_on_a_mesh_that_misses_the_band_edges_eV": 1.74}}], "clean_fault_r2SCAN": {"energy_mJ_per_m2": 167, "expansion_along_the_normal_ang": 0.059, "volume_for_each_site_ang3": 11.85}, "perfect_crystal_r2SCAN": {"space_group": "P6_3mc (186)", "unstrained_cell_to_which_the_indices_refer": {"a_ang": 3.236, "b_ang": 3.236, "c_ang": 5.212, "alpha": 90.0, "beta": 90.0, "gamma": 120.0}, "bulk_modulus_at_fixed_shape_and_sites_GPa": 150, "unstrained_gap_eV": 1.26}, "structures_r2SCAN": {"about": "The atoms are those nearest the guest, in Å from it, with z along the fault's normal.", "cell_ang": [[9.707, 0.0, 0.0], [0.0, 10.423, 0.0], [0.0, 0.0, 33.743]], "at_a_height_of_-1.38_ang": ["H 0.000 0.000 0.000", "O -0.001 -0.901 0.357", "Zn -0.001 2.108 0.607", "Zn -1.731 -1.504 -0.565", "Zn 1.730 -1.504 -0.565", "Zn -0.001 -0.625 2.396", "O 1.599 1.869 -0.493", "O -1.601 1.869 -0.493", "O -0.001 1.358 2.363", "O 1.616 -0.774 -2.365", "O -1.617 -0.773 -2.365", "Zn 1.607 1.210 -2.370", "Zn -1.609 1.210 -2.370", "O 3.227 -0.791 0.416", "O -3.228 -0.791 0.416", "Zn 3.221 1.245 0.399", "Zn -3.222 1.245 0.399", "Zn -0.001 -1.382 -3.335"], "at_the_reference": ["H 0.000 0.000 0.000", "O 0.000 -0.965 0.019", "Zn 0.000 2.087 0.035", "Zn 0.000 -1.453 -1.979", "Zn 1.718 -1.444 1.028", "Zn -1.717 -1.444 1.028", "O 0.000 1.934 -1.867", "O 1.649 1.942 0.987", "O -1.648 1.942 0.987", "O 1.611 -0.716 -2.775", "O -1.610 -0.716 -2.775", "O 3.224 -0.719 0.028", "O -3.224 -0.719 0.028", "O 1.619 -0.708 2.822", "O -1.619 -0.708 2.822", "Zn 1.623 1.263 -2.789", "Zn -1.623 1.263 -2.789", "Zn 3.237 1.261 0.028", "Zn -3.237 1.261 0.028", "Zn 1.620 1.272 2.857", "Zn -1.620 1.272 2.857"]}, "run_times": ["r²SCAN relaxation of the perfect crystal, in the DFT code (4 atoms): 13 s on 8 vCPUs (AMD EPYC).", "a search of a boundary's structures on the learned potential PET-MAD (48 atoms): 48 s on 16 vCPUs (Intel Xeon).", "r²SCAN relaxation of a fault, with single points of it and of the perfect crystal, in the DFT code (48 atoms): 242 s on 16 vCPUs (AMD EPYC).", "a search of a guest's sites and forms on the learned potential PET-MAD (288 atoms): 416 s on 16 vCPUs (Intel Xeon).", "r²SCAN runs of the wide cell without a guest, in the DFT code, 2 runs (288 atoms): 16 to 182 s each on 16 vCPUs (AMD EPYC).", "r²SCAN relaxation and single point of a guest at one site, in the DFT code, 33 runs (289 atoms): 496 to 2,858 s each on 16 vCPUs (AMD EPYC, Intel Xeon).", "HSE06 single points on r²SCAN's structures, in the DFT code (289 atoms): 6,976 s on 32 vCPUs (Intel Xeon).", "PBEsol search for the perfect crystal's volume, in the DFT code (4 atoms): 4 s on 8 vCPUs (AMD EPYC).", "PBEsol single points on r²SCAN's structures, in the DFT code, 2 runs (289 atoms): 349 to 383 s each on 16 vCPUs (AMD EPYC, Intel Xeon)."]}